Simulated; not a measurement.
{"series": "Wet etching by water, helped by HF, with 3 further water molecules: Ge(SiH₃)–SiH₃, with H or OH on the centre", "what_changes": "the number of OH groups on the centre", "about": "These values are gathered from the members' own records, and the series may have further members that aren't given here. A pair of members is compared in the methods that have both. The methods disagree on it if two put it in opposite orders, each by more than any stated margin, and it's otherwise too close to tell if one is within that margin. Signs are counted likewise. A percentage is null where the mean size is within the margin. Agreement between methods doesn't show that they're right.", "quantities": [{"quantity": "the free-energy barrier at 25 °C, in kJ/mol, as the largest rise from the separate reactants, their complex or an intermediate", "methods_and_checks": ["Each cluster is a free molecule, whose name gives the bond that breaks after a dash, or as atoms 1 and 2 of its SMILES, and one step's rate isn't a film's etch rate. The functionals' values are def2-TZVPD single points by PySCF 2.15.1, in SMD water unless another continuum is named, on B3LYP-D4's structures, which a learned potential proposed, and with B3LYP-D4's vibrations. Any CCSD(T) is Psi4 1.11's DLPNO, with MP2's correction to the basis limit and ωB97M-V's solvation. The separate reactants are the cluster alone, and the etchant with its waters, each at 1 mol/L but for water, which is pure. Every method's barrier is along the path whose top is the lowest found by ωB97M-V, though it may start from a minimum beside that path, and every method's highest free energy is on that same path, which needn't be the lowest by the other methods. These calculations missed their check against measurements. ωB97M-V's barriers are 13 kJ/mol (17%) off on average for molecules in water, and order 49 of 53 clearly different pairs rightly, but its differences are about as far off as the measured ones are large. Against films' etch rates it's 27 kJ/mol (30%) off for Si, Ge and their compounds, and 44 (54%) too low for metals' oxides. It orders only 24 of 35 clear pairs of films rightly, and wrongly makes nitride faster than silica in dilute HF, and Ge slower than Si in H₂O₂.", "Water's own path also runs in such a bath, so a barrier above water's doesn't mean that this etchant slows the step."], "members": [{"member": "GeH₂(SiH₃)–SiH₃", "note": "Direct.", "ωB97M-V": 182.9, "PBE0-D3(BJ)": 185.0, "r²SCAN-D4": 177.2, "LC-ωPBE-D3(BJ)": 190.6, "ωB97M-V in C-PCM": 194.6}, {"member": "Ge(SiH₃)(OH)₂–SiH₃", "note": "Direct.", "ωB97M-V": 162.3, "PBE0-D3(BJ)": 154.5, "r²SCAN-D4": 150.7, "LC-ωPBE-D3(BJ)": 172.7, "ωB97M-V in C-PCM": 165.9}], "agreement": {"margin": 4.0, "all methods": {"on_each_member's_sign": {"agree": 2, "disagree": 0}, "on_each_pair's_order": {"agree": 1, "disagree": 0}}, "PBE0-D3(BJ) against ωB97M-V": {"on_each_member's_sign": {"agree": 2, "disagree": 0}, "on_each_pair's_order": {"agree": 1, "disagree": 0}, "mean_difference": -2.85, "mean_absolute_difference_as_percent_of_the_mean_size": 2.9, "mean_absolute_difference_in_changes_between_members_as_percent_of_their_mean_size": 48.1}, "r²SCAN-D4 against ωB97M-V": {"on_each_member's_sign": {"agree": 2, "disagree": 0}, "on_each_pair's_order": {"agree": 1, "disagree": 0}, "mean_difference": -8.65, "mean_absolute_difference_as_percent_of_the_mean_size": 5.0, "mean_absolute_difference_in_changes_between_members_as_percent_of_their_mean_size": 28.6}, "LC-ωPBE-D3(BJ) against ωB97M-V": {"on_each_member's_sign": {"agree": 2, "disagree": 0}, "on_each_pair's_order": {"agree": 1, "disagree": 0}, "mean_difference": 9.05, "mean_absolute_difference_as_percent_of_the_mean_size": 5.2, "mean_absolute_difference_in_changes_between_members_as_percent_of_their_mean_size": 13.1}, "ωB97M-V in C-PCM against ωB97M-V": {"on_each_member's_sign": {"agree": 2, "disagree": 0}, "on_each_pair's_order": {"agree": 1, "disagree": 0}, "mean_difference": 7.65, "mean_absolute_difference_as_percent_of_the_mean_size": 4.4, "mean_absolute_difference_in_changes_between_members_as_percent_of_their_mean_size": 39.3}}}, {"quantity": "the path's highest free energy above the separate reactants at 25 °C, in kJ/mol", "methods_and_checks": ["Each cluster is a free molecule, whose name gives the bond that breaks after a dash, or as atoms 1 and 2 of its SMILES, and one step's rate isn't a film's etch rate. The functionals' values are def2-TZVPD single points by PySCF 2.15.1, in SMD water unless another continuum is named, on B3LYP-D4's structures, which a learned potential proposed, and with B3LYP-D4's vibrations. Any CCSD(T) is Psi4 1.11's DLPNO, with MP2's correction to the basis limit and ωB97M-V's solvation. The separate reactants are the cluster alone, and the etchant with its waters, each at 1 mol/L but for water, which is pure. Every method's barrier is along the path whose top is the lowest found by ωB97M-V, though it may start from a minimum beside that path, and every method's highest free energy is on that same path, which needn't be the lowest by the other methods. These calculations missed their check against measurements. ωB97M-V's barriers are 13 kJ/mol (17%) off on average for molecules in water, and order 49 of 53 clearly different pairs rightly, but its differences are about as far off as the measured ones are large. Against films' etch rates it's 27 kJ/mol (30%) off for Si, Ge and their compounds, and 44 (54%) too low for metals' oxides. It orders only 24 of 35 clear pairs of films rightly, and wrongly makes nitride faster than silica in dilute HF, and Ge slower than Si in H₂O₂.", "Water's own path also runs in such a bath, so a barrier above water's doesn't mean that this etchant slows the step."], "members": [{"member": "GeH₂(SiH₃)–SiH₃", "ωB97M-V": 182.9, "PBE0-D3(BJ)": 185.0, "r²SCAN-D4": 177.2, "LC-ωPBE-D3(BJ)": 190.6, "ωB97M-V in C-PCM": 194.6}, {"member": "Ge(SiH₃)(OH)₂–SiH₃", "ωB97M-V": 162.3, "PBE0-D3(BJ)": 154.5, "r²SCAN-D4": 150.7, "LC-ωPBE-D3(BJ)": 172.7, "ωB97M-V in C-PCM": 165.9}], "agreement": {"margin": 4.0, "all methods": {"on_each_member's_sign": {"agree": 2, "disagree": 0}, "on_each_pair's_order": {"agree": 1, "disagree": 0}}, "PBE0-D3(BJ) against ωB97M-V": {"on_each_member's_sign": {"agree": 2, "disagree": 0}, "on_each_pair's_order": {"agree": 1, "disagree": 0}, "mean_difference": -2.85, "mean_absolute_difference_as_percent_of_the_mean_size": 2.9, "mean_absolute_difference_in_changes_between_members_as_percent_of_their_mean_size": 48.1}, "r²SCAN-D4 against ωB97M-V": {"on_each_member's_sign": {"agree": 2, "disagree": 0}, "on_each_pair's_order": {"agree": 1, "disagree": 0}, "mean_difference": -8.65, "mean_absolute_difference_as_percent_of_the_mean_size": 5.0, "mean_absolute_difference_in_changes_between_members_as_percent_of_their_mean_size": 28.6}, "LC-ωPBE-D3(BJ) against ωB97M-V": {"on_each_member's_sign": {"agree": 2, "disagree": 0}, "on_each_pair's_order": {"agree": 1, "disagree": 0}, "mean_difference": 9.05, "mean_absolute_difference_as_percent_of_the_mean_size": 5.2, "mean_absolute_difference_in_changes_between_members_as_percent_of_their_mean_size": 13.1}, "ωB97M-V in C-PCM against ωB97M-V": {"on_each_member's_sign": {"agree": 2, "disagree": 0}, "on_each_pair's_order": {"agree": 1, "disagree": 0}, "mean_difference": 7.65, "mean_absolute_difference_as_percent_of_the_mean_size": 4.4, "mean_absolute_difference_in_changes_between_members_as_percent_of_their_mean_size": 39.3}}}]}